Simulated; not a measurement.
{"formula": "Nb5Te8", "space_group": "C2/m", "property": "Bader charges", "method": {"name": "r²SCAN+rVV10, with Bader's analysis of the density", "program": "our DFT code", "known_error": "In our tests on over 100 crystals, our DFT code's and VASP's mean charges of an element differed by 0.01 e in the median, and by about 0.3 e at most, in perchlorates, where our DFT code's match a calculation with all the electrons."}, "notes": ["Sites are numbered by element in the order of the structure's list, and are given only where an element's atoms differ by 0.05 e or more.", "A Bader charge is not an oxidation state: in a salt it's usually smaller, and in an alloy it also counts how the atoms share the space.", "Our own script averages the atoms' charges, and gives any maximum of the density on a bond between two like atoms of a non-metal or metalloid to those atoms.", "Electrons between the atoms, as in an electride, count as an atom's unless the density has a maximum there.", "The values leave out spin–orbit coupling.", "The remaining notes are on the crystal's structure and ground state.", "r²SCAN+rVV10 can give a metal moments that are too large, or that the real one lacks, and can choose the wrong order."], "caution": "The crystal's structure or ground state is in some doubt; see the notes after the results.", "structure": {"cell": {"a": 13.298, "b": 7.754, "c": 9.219, "beta": 134.77}, "sites": [["Nb", "2a", 0, 0, 0], ["Nb", "4h", 0, 0.3096, 0.5], ["Nb", "4i", 0.2872, 0, 0.0667], ["Te", "4i", 0.013, 0, 0.3213], ["Te", "4i", 0.4239, 0, 0.6602], ["Te", "8j", 0.2067, 0.2595, 0.1728]], "relaxed_in": "r²SCAN+rVV10", "starting_structure": "a guess, made by putting other elements into another crystal's structure, and relaxing or resizing it with learned potentials"}, "values": {"mean_charges_e": {"Nb": 1.12, "Te": -0.7}, "charges_of_unlike_sites_e": {"Nb1": 1.16, "Nb2": 1.06, "Nb3": 1.16, "Te1": -0.74, "Te2": -0.61, "Te3": -0.73}, "mean_basin_volumes_Å3": {"Nb": 16.1, "Te": 32.1}}, "ground_state": {"method": "r²SCAN+rVV10", "program": "our DFT code", "energy_above_hull_meV_per_atom": 22, "magnetic_order": "ferromagnetic", "kind_of_order_is_decided_in_this_method": false}, "notes_on_the_results": {"notes": ["The remaining notes are on the crystal's structure and ground state.", "The magnetic order is undecided, since the lowest states are too close to rank with confidence."]}, "run_times": {"this_property": ["Our DFT code, r²SCAN+rVV10 single point with Bader charges (13 atoms, 256 k-points, spin-polarised): 84 s on 16 vCPUs (AMD EPYC)."]}}